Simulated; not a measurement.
{"formula": "Rb4VSe4", "space_group": "P4_2/nmc", "property": "magnetic ordering temperature, exchange couplings and magnons", "method": {"name": "r²SCAN+rVV10 fit to collinear orders' energies, with a classical Monte Carlo", "program": "The DFT code and UppASD 6.0.2", "known_error": "On insulators in our tests, it came within a quarter of the measured ordering temperature for 8 of 17, and was mostly too high."}, "notes": ["These values belong to the calculated collinear order, which may well not be the real one, and another order would have others.", "The couplings are from the energies of collinear orders, with the relaxed crystal held. 7 runs were made, in cells of up to 36 atoms. The k-meshes have 16 to 36 points.", "The Curie–Weiss temperature is much rougher than an ordering temperature, and can have the wrong sign where couplings compete.", "A coupling's neighbours are the number of such pairs that an atom of its first site has, on average.", "With the same couplings, quantum spins S would have mean-field and Curie–Weiss temperatures (S + 1)/S times as large as these classical ones.", "The remaining notes are on the crystal's structure and ground state.", "Without a U, the gap in r²SCAN+rVV10 of a compound with moments on an open d shell can be several times too narrow.", "r²SCAN+rVV10 can choose the wrong magnetic order, or give one to a crystal that really has none."], "caution": "Some of these results are doubtful; see the notes after them.", "values": {"curie_temperature_K": 2.8, "mean_field_temperature_K": 3.7, "curie_weiss_temperature_K": 3.7, "model_keeps_the_order": true, "magnon_bandwidth_meV": 3.8, "spin_wave_stiffness_meV_Å2": 18, "exchange_stiffness_pJ_per_m": 0.02, "mean_spins_with_what_they_induce_μB": {"V": 1.0}, "chief_couplings": [{"pair": "V–V", "distance_Å": 7.59, "neighbours": 8, "J_meV": 0.12}]}, "structure": {"origin_choice": 2, "cell": {"a": 9.464, "c": 7.148}, "sites": [["Rb", "8g", 0.25, 0.0272, 0.595], ["V", "2a", 0.75, 0.25, 0.75], ["Se", "8g", 0.25, 0.5407, 0.0724]], "relaxed_in": "r²SCAN+rVV10", "starting_structure": "a guess, made by putting other elements into another crystal's structure, and relaxing or resizing it with learned potentials"}, "ground_state": {"method": "r²SCAN+rVV10", "program": "dft", "energy_above_hull_meV_per_atom": 0, "magnetic_order": "ferromagnetic", "kind_of_order_is_decided_in_this_method": false}, "notes_on_the_results": {"notes": ["They are fitted to E = −Σ J e·e over pairs of unit vectors, so a positive J favours parallel spins. There are 2 couplings, out to 7.6 Å, which take in those of longer bonds. Of the couplings, 1 is too small to tell from none, and taken as none. The fit misses the energies by 0.04 meV per spin, where those energies span 0.99 meV per spin. So large a misfit could hide weak couplings that matter, so the results are rough.", "All of one atom's couplings add up to: V +0.95 meV.", "In the model this order is stable against every small turn, so no spiral, canting or other order lies lower.", "The magnons are from linear spin-wave theory without anisotropy. Their stiffness is the geometric mean of three principal values that run from 12 to 21 meV Å².", "The remaining notes are on the crystal's structure and ground state.", "The magnetic order is undecided, since the lowest states are too close to rank with confidence. The spins lie 7.1 Å or more apart and hardly couple, so they would be paramagnetic at all but the lowest temperatures.", "The gap depends on the order: in r²SCAN+rVV10 and on the same k-points, another state, with opposed spins and no net moment, has a gap that is 0.06 eV wider."]}, "run_times": {"this_property": ["r²SCAN+rVV10 single point, 7 runs (spin-polarised): from 16 s (18 atoms, 36 k-points) to 62 s (36 atoms, 3×3×3 k-mesh) on 16 vCPUs (Intel Xeon), summing to 3.9 min.", "UppASD, classical Heisenberg Monte Carlo temperature scan with the model's ground state and spin waves (2 spins and 8 couplings per cell, supercells of some thousands of spins): 17 s on 16 vCPUs (AMD EPYC).", "Together these used 66 vCPU-minutes."]}}